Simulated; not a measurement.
{"material": "R-3m NaInS₂(10-14) on R-3m TlBiS₂(01-12)", "family": "junctions of semiconductors and insulators", "design": {"substrate": "TlBiS2", "film": "NaInS2", "fit": 1}, "method": "One abrupt interface between two stoichiometric slabs in vacuum, at 0 K, with the film strained to the substrate. Indices are on the axes of each space group's standard setting. Each crystal was relaxed beforehand in r²SCAN+rVV10 in VASP. The learned potential PET-MAD ranked its faces and endings, and with D3 chose the arrangement, and but for magnetic metals and some other magnets set the film's thinning and inner displacements and each slab's far face, which DFT holds as they are. r²SCAN+rVV10 in our DFT code (PAW, 480 eV, dipole correction) relaxed up to 6 Å on each side of the interface, and the same atoms of each slab alone, for up to three pairs of endings. The values are those of the pair with the highest work of separation less the cost of its two cuts, which is the potential's less what the bare slabs gain in DFT. Band edges are those of the unstrained bulk crystals in HSE06, plus any spin–orbit shift, lined up by the atoms' potentials in each slab's middle, and followed to the interface along any field there. The spin–orbit shifts of TlBiS₂ are HSE06's own, on that build. They're how far the whole zone's edges move, against the mean potential, when the coupling is turned on. The spin–orbit shifts of NaInS₂ are from r²SCAN in VASP.", "check_against_measurements": {"summary": "The valence offsets were compared with published measurements on 103 pairs, whatever face was measured, and the conduction offsets on 40, many of them derived from measured gaps. They were 0.91 and 0.93 eV off (root mean square). Half of the valence offsets were within 0.38 eV, but 19 missed by over 1 eV, and the worst by 3.9 eV. Sorted afterwards, those with a face that is said to be made neutral by a partly filled plane, or with a warning of a field, did no better than predicting no change, and those with a gap of over 6 eV were about 1.2 eV off. The work and the dipole are unchecked. About a fifth of the library was added after this comparison: most of its magnets, ordered alloys and semimetals, every crystal of over 24 atoms, and those with Pr, Nd or a noble gas.", "properties": {"valence offset": {"bar": "missed, with a mean error in a change of 0.92 eV, against a bar of 0.35 and 1.76 for predicting no change", "least_change_taken_as_resolved": "0.95 eV"}, "conduction offset": {"bar": "missed, with a mean error in a change of 0.70 eV, against a bar of 0.35 and 1.42 for predicting no change", "least_change_taken_as_resolved": "0.95 eV"}}}, "known_limit": "Our DFT code often warns that a k-mesh, which is shifted off Γ, lacks the crystal's symmetry. For 107 bulk crystals with that warning, the HSE06 gaps were within 0.1 eV of VASP's. Its effect on the slabs is untested.", "warnings": ["Nothing tests how far the two crystals would react in time, or whether this interface could be grown. Other faces, endings or oxygen contents can give very different values."], "caution": "Some of these results are doubtful; see the notes after them.", "substrate": {"formula": "TlBiS2", "space_group": "R-3m", "lattice_lengths_A": [4.101, 4.101, 22.053], "face": "(01-12)", "cells_in_the_ending": 1, "outer_planes_before_relaxing": "S, TlBi at 1.6 Å (the cut goes through a plane of S₂, and leaves it partly filled, with S)", "on_the_relaxed_bare_face": "each element's outermost atom lies at a depth of 0.0 Å for S, 1.2 Å for Tl and 1.4 Å for Bi", "hse06_gap_eV": 0.23, "r2scan_rvv10_gap_without_spin_orbit_coupling_eV": 0.58, "spin_orbit_coupling_included": true, "bare_ionisation_energy_eV": 5.3, "bare_electron_affinity_eV": 5.07}, "film": {"formula": "NaInS2", "space_group": "R-3m", "lattice_lengths_A": [3.808, 3.808, 19.697], "face": "(10-14)", "cells_in_the_ending": 1, "outer_planes_before_relaxing": "NaInS₂, NaInS₂ at 2.8 Å", "on_the_relaxed_bare_face": "each element's outermost atom lies at a depth of 0.0 Å for S, 0.1 Å for Na and 0.4 Å for In", "note": "The lattice lengths are the unstrained crystal's, and the bare levels the strained film's.", "hse06_gap_eV": 2.8, "r2scan_rvv10_gap_without_spin_orbit_coupling_eV": 2.29, "spin_orbit_coupling_included": true, "bare_ionisation_energy_eV": 6.03, "bare_electron_affinity_eV": 3.23}, "fit": "2 cells of NaInS₂(10-14) on 2 of TlBiS₂(01-12), with [1-210] along [01-1-1], in 63.3 Å² and 112 atoms; the film is strained by +3.8% and +1.4% in the plane and −1.3% along its normal", "values": {"valence_offset_eV": -1.42, "conduction_offset_eV": 1.15, "work_of_separation_J_per_m2": 0.62, "shortest_distance_across_A": 2.58, "interface_dipole_eV": -0.69, "alignment": "straddling (type I), with the lower conduction edge in TlBiS₂ and the higher valence edge in TlBiS₂"}, "standard_errors": {}, "definitions": {"valence_offset_eV": "The film's valence edge less the substrate's.", "conduction_offset_eV": "The film's conduction edge less the substrate's.", "work_of_separation_J_per_m2": "The energy to part the interface into two relaxed slabs, with the film still strained.", "shortest_distance_across_A": "The shortest distance between an atom of the substrate and one of the film.", "interface_dipole_eV": "How far joining raises the film's levels against the substrate's, from where a common vacuum level puts them."}, "search": ["the learned potential PET-MAD, with D3's dispersion, relaxed 32 placings, and has a work of separation of 0.61 J/m² for this one", "TlBiS₂ ends, before relaxing and in one cell of its face, in S, TlBi at 1.6 Å (the cut goes through a plane of S₂, and leaves it partly filled, with S)", "NaInS₂ ends, before relaxing and in one cell of its face, in NaInS₂, NaInS₂ at 2.8 Å"], "other_endings": [], "bonding": "shortest distance across 2.58 Å (In–S, the film's atom first); contacts within 1.17 times their covalent radii and 0.7 Å of both atoms' shortest: In–S 1.6 per nm² at 2.58 Å, Na–S 1.6 per nm² at 2.67 Å", "structure": {"cell_A": [[0.0, 7.723, 0.0], [-8.201, 0.0, 0.0], [0.0, 0.0, 56.0]], "symbols": "S Tl Bi S S Tl Bi S S Tl Bi S S Tl Bi S S Tl Bi S S Tl Bi S S Tl Bi S S Tl Bi S S Tl Bi S S Tl Bi S S Tl Bi S S Tl Bi S S Tl Bi S S Tl Bi S S Na In S S Na In S S Na In S S Na In S S Na In S S Na In S S Na In S S Na In S S Na In S S Na In S S Na In S S Na In S S Na In S S Na In S", "substrate_atoms": 56, "positions_from_the_learned_potential_A": [[-0.0, 6.05, 7.09], [-4.1, 0.9, 8.3], [-2.06, 5.09, 8.55], [-4.1, 3.9, 10.35], [-2.05, 7.15, 10.17], [-2.05, 2.24, 11.91], [-4.1, 6.01, 11.96], [-2.05, 5.01, 13.57], [-0.0, 0.64, 13.74], [-4.1, 3.37, 15.34], [-2.05, 7.23, 15.34], [-4.1, 6.1, 16.95], [-2.05, 1.73, 17.12], [-2.05, 4.46, 18.72], [-4.1, 0.6, 18.72], [-2.05, 7.19, 20.33], [-0.0, 2.82, 20.5], [-4.1, 5.55, 22.1], [-2.05, 1.68, 22.1], [-4.1, 0.55, 23.71], [-2.05, 3.9, 23.88], [-2.04, 6.45, 25.65], [-4.11, 2.76, 25.46], [-2.04, 1.58, 26.98], [-0.03, 4.79, 27.48], [-6.12, 7.22, 29.48], [-2.1, 3.35, 28.88], [-4.1, 1.73, 29.88], [-4.1, 6.05, 7.09], [-0.0, 0.9, 8.3], [-6.16, 5.09, 8.55], [-0.0, 3.9, 10.35], [-6.15, 7.15, 10.17], [-6.15, 2.24, 11.91], [-0.0, 6.01, 11.96], [-6.15, 5.01, 13.57], [-4.1, 0.64, 13.74], [0.0, 3.37, 15.34], [-6.15, 7.23, 15.34], [-8.2, 6.1, 16.95], [-6.15, 1.73, 17.12], [-6.15, 4.46, 18.72], [0.0, 0.6, 18.72], [-6.15, 7.19, 20.33], [-4.1, 2.82, 20.5], [0.0, 5.55, 22.1], [-6.15, 1.68, 22.1], [-8.2, 0.55, 23.71], [-6.15, 3.9, 23.88], [-6.16, 6.49, 25.68], [-8.19, 2.79, 25.5], [-6.16, 1.6, 26.97], [-4.08, 4.77, 27.5], [-2.09, 7.26, 29.44], [-6.13, 3.32, 28.98], [-0.0, 1.68, 29.87], [-4.94, 3.83, 48.91], [-7.25, 1.91, 48.77], [-3.28, 1.9, 48.5], [-1.4, 3.84, 48.65], [-3.09, 1.91, 45.98], [-5.36, 3.84, 46.05], [-1.23, 3.84, 46.02], [-7.6, 1.9, 45.95], [-1.19, 3.84, 43.39], [-3.44, 1.89, 43.3], [-7.54, 1.9, 43.3], [-5.69, 3.81, 43.22], [-7.49, 1.91, 40.68], [-1.54, 3.82, 40.6], [-5.64, 3.83, 40.6], [-3.79, 1.88, 40.51], [-5.59, 3.84, 37.98], [-7.83, 1.89, 37.89], [-3.73, 1.9, 37.89], [-1.88, 3.81, 37.81], [-3.68, 1.89, 35.25], [-5.93, 3.81, 35.14], [-1.84, 3.81, 35.18], [-8.19, 1.9, 35.06], [-1.73, 3.89, 32.5], [-4.04, 5.75, 32.52], [-8.04, 5.74, 32.74], [-6.32, 3.91, 32.2], [-4.94, 7.69, 48.91], [-7.25, 5.77, 48.77], [-3.28, 5.76, 48.5], [-1.4, 7.7, 48.65], [-3.09, 5.77, 45.98], [-5.36, 7.7, 46.05], [-1.23, 7.7, 46.02], [-7.6, 5.76, 45.95], [-1.19, 7.7, 43.39], [-3.44, 5.76, 43.3], [-7.54, 5.76, 43.3], [-5.69, 7.67, 43.22], [-7.49, 5.77, 40.68], [-1.54, 7.69, 40.6], [-5.64, 7.69, 40.6], [-3.79, 5.74, 40.51], [-5.59, 7.7, 37.98], [-7.83, 5.76, 37.89], [-3.73, 5.76, 37.89], [-1.88, 7.67, 37.81], [-3.67, 5.75, 35.27], [-5.93, 7.69, 35.19], [-1.84, 7.68, 35.19], [-8.18, 5.73, 35.23], [-1.73, 7.61, 32.55], [-4.04, 1.93, 32.53], [-8.08, 1.91, 32.44], [-6.3, 7.62, 32.41]], "relaxed_positions_A": [[-0.0, 6.05, 7.09], [-4.1, 0.9, 8.3], [-2.06, 5.09, 8.55], [-4.1, 3.9, 10.35], [-2.05, 7.15, 10.17], [-2.05, 2.24, 11.91], [-4.1, 6.01, 11.96], [-2.05, 5.01, 13.57], [0.0, 0.64, 13.74], [-4.1, 3.37, 15.34], [-2.05, 7.23, 15.34], [-4.1, 6.1, 16.95], [-2.05, 1.73, 17.12], [-2.05, 4.46, 18.72], [-4.1, 0.6, 18.72], [-2.05, 7.19, 20.33], [0.0, 2.82, 20.5], [-4.1, 5.55, 22.1], [-2.05, 1.68, 22.1], [-4.1, 0.55, 23.71], [-2.05, 3.9, 23.88], [-2.04, 6.43, 25.62], [-4.12, 2.74, 25.45], [-2.04, 1.56, 26.96], [-0.02, 4.8, 27.45], [-6.13, 7.23, 29.43], [-2.1, 3.35, 28.84], [-4.1, 1.74, 29.85], [-4.1, 6.05, 7.09], [-0.0, 0.9, 8.3], [-6.16, 5.09, 8.55], [-0.0, 3.9, 10.35], [-6.15, 7.15, 10.17], [-6.15, 2.24, 11.91], [-0.0, 6.01, 11.96], [-6.15, 5.01, 13.57], [-4.1, 0.64, 13.74], [0.0, 3.37, 15.34], [-6.15, 7.23, 15.34], [-8.2, 6.1, 16.95], [-6.15, 1.73, 17.12], [-6.15, 4.46, 18.72], [0.0, 0.6, 18.72], [-6.15, 7.19, 20.33], [-4.1, 2.82, 20.5], [0.0, 5.55, 22.1], [-6.15, 1.68, 22.1], [-8.2, 0.55, 23.71], [-6.15, 3.9, 23.88], [-6.17, 6.46, 25.66], [-8.19, 2.77, 25.48], [-6.17, 1.57, 26.95], [-4.09, 4.78, 27.48], [-2.08, 7.28, 29.39], [-6.13, 3.32, 28.93], [-0.01, 1.68, 29.86], [-4.92, 3.83, 48.91], [-7.22, 1.91, 48.77], [-3.25, 1.9, 48.5], [-1.37, 3.84, 48.65], [-3.07, 1.91, 45.98], [-5.33, 3.84, 46.06], [-1.2, 3.84, 46.03], [-7.57, 1.9, 45.95], [-1.17, 3.84, 43.39], [-3.42, 1.89, 43.3], [-7.52, 1.9, 43.3], [-5.67, 3.81, 43.22], [-7.47, 1.91, 40.68], [-1.51, 3.82, 40.6], [-5.61, 3.83, 40.6], [-3.76, 1.88, 40.51], [-5.56, 3.84, 37.98], [-7.81, 1.89, 37.9], [-3.71, 1.9, 37.89], [-1.86, 3.81, 37.81], [-3.67, 1.89, 35.25], [-5.93, 3.81, 35.13], [-1.83, 3.81, 35.17], [-8.18, 1.9, 35.06], [-1.73, 3.89, 32.51], [-4.04, 5.75, 32.5], [-8.04, 5.75, 32.73], [-6.33, 3.92, 32.21], [-4.92, 7.69, 48.91], [-7.22, 5.77, 48.77], [-3.25, 5.76, 48.5], [-1.37, 7.7, 48.65], [-3.07, 5.77, 45.98], [-5.33, 7.7, 46.06], [-1.2, 7.7, 46.03], [-7.57, 5.76, 45.95], [-1.17, 7.7, 43.39], [-3.42, 5.76, 43.3], [-7.52, 5.76, 43.3], [-5.67, 7.67, 43.22], [-7.47, 5.77, 40.68], [-1.51, 7.69, 40.6], [-5.61, 7.69, 40.6], [-3.76, 5.74, 40.51], [-5.56, 7.7, 37.98], [-7.81, 5.76, 37.9], [-3.71, 5.76, 37.89], [-1.86, 7.67, 37.81], [-3.66, 5.74, 35.27], [-5.93, 7.69, 35.18], [-1.83, 7.69, 35.18], [-8.17, 5.74, 35.23], [-1.73, 7.61, 32.55], [-4.03, 1.93, 32.51], [-8.08, 1.91, 32.43], [-6.31, 7.63, 32.4]], "largest_force_eV_per_A": 0.067}, "notes_on_the_results": {"warnings": ["TlBiS₂'s bare levels, and so the dipole, are those of its partly filled plane, and may be far from a real surface's. So may the line-up, where the crystals hardly bond.", "Spin–orbit coupling may close or invert TlBiS₂'s gap, so its edges may be out by a few tenths of an eV.", "The joined cell has rearranged, moving an atom of Tl in TlBiS₂ by 2.2 Å, and another search could end elsewhere.", "The comparison with measurements had no search of the whole zone, and took every spin–orbit shift from r²SCAN, so it doesn't test how the edges of TlBiS₂ are found here."]}, "run_times": ["structure search with the learned potential PET-MAD and D3 (112 atoms): 156 s on 16 vCPUs (AMD EPYC).", "r²SCAN+rVV10 potentials and edges of a bulk crystal in our DFT code, 2 runs (4 atoms): 4 to 7 s each on 16 vCPUs (AMD EPYC, Intel Xeon).", "HSE06 band edges of a bulk crystal in our DFT code, 2 runs (4 atoms): 7 to 9 s each on 16 vCPUs (AMD EPYC, Intel Xeon).", "r²SCAN+rVV10 relaxation of a slab in our DFT code, 3 runs (56 to 112 atoms): 16 to 107 s each on 16 vCPUs (AMD EPYC, Intel Xeon).", "r²SCAN+rVV10 single point of a slab in our DFT code, 3 runs (56 to 112 atoms): 24 to 254 s each on 16 vCPUs (AMD EPYC, Intel Xeon).", "HSE06 band edges of TlBiS₂, at listed points and over the zone, in our DFT code (4 atoms): 13 s on 16 vCPUs (AMD EPYC).", "HSE06 band edges of TlBiS₂ over the zone, without and with spin–orbit coupling, each started from r²SCAN, in our DFT code (4 atoms): 46 s on 16 vCPUs (Intel Xeon).", "HSE06 band edges of NaInS₂, at listed points and over the zone, in our DFT code (4 atoms): 10 s on 16 vCPUs (AMD EPYC)."]}